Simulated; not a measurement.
{"property": "local vibrational modes of a defect", "host": "silicon", "formula": "Si", "defect": "an interstitial O", "symbol": "O_i", "charge": "0", "space_group_of_the_host": "Fd-3m", "series": ["Local modes of an interstitial atom in silicon", "Local modes of O_i in silicon, by charge", "Local modes of O_i(0) across hosts"], "method": "Every value is calculated by DFT, and not measured, in the plane-wave PAW program VASP 6.6.1, and is in the meta-GGA r²SCAN unless it's under another method's name. The cell has 216 sites, on the lattice of r²SCAN in our DFT code, with one mean-value k-point, a cutoff of 500 eV and the PAW files O_GW_new and Si. Each run began with a rough one in PBEsol. The form and spin that it starts from were the lowest at this charge in HSE06, in a search of many sites, shapes and spins in our DFT code, on an earlier build, in which this charge is stable for some Fermi levels. That leaves out states whose carrier spreads into the host's bands. Such a search misses a lower form in about 4% of cases. r²SCAN relaxed that start, and moved the light atom (O#1) by ±0.02 Å along three axes. The other force constants began as the perfect supercell's in r²SCAN, with guessed springs for new bonds. Those that a local mode needs were then calculated, by further moves along it, until at least 95% of it lay along calculated moves. That analysis is by our own code. To compare methods, r²SCAN, the screened hybrid HSE06 and the GGAs PBEsol and RPBE were each set to relax the defect in a cell of 64 sites with one k-point, and to move it there along the highest of those modes, up to three (only the highest of a degenerate set), allowing for a small change in their shape. All keep that one lattice. Each method's own would change its values. There is no dispersion term, spin–orbit coupling, temperature or zero-point expansion of the lattice.", "lab_check": "For modes of heavier atoms, r²SCAN passed a check against 45 measured lines in semiconductors, with none in an oxide. It found no mode for one. Its harmonic values of the rest were 2.0% off on average and 9% at worst, and its changes between defects in one host were 8% off, with the right sign in 269 of the 270 that were over 3%. HSE06 was about 2% off, and PBEsol and RPBE 3 to 4% too low. Over both H and heavier atoms, 45 isotope shifts were 4.6% off. Most of the measured lines were read in abstracts, reviews and tables, and no mode in a gap of the host's bands was among them.", "known_error": "In four defects in silicon, a 2×2×2 k-mesh changed the local modes in this cell by at most 1.3%. But it changed the two of H beside Pt by 6% and 25%, and H beside Ag didn't converge on it, so a defect with a deep level and a soft bond can be much further off. Harder PAW files at 950 eV changed 115 defects' modes by 0.5% on average and 7% at most. Moving every atom changed three defects' by at most 0.2%. A mode near a band's edge can count as local in one cell and not in another, and one can be missed if it's weakly localised, above all in a gap, or if it lies mostly on a displaced neighbour. Under 1,000 cm⁻¹ HSE06's values, which come from its forces, are now and then rough. ", "definitions": "A local mode here lies outside the perfect crystal's phonon bands (over 1% above their top, or in a gap and 2.5% clear of them), and has at least 30% of its kinetic energy on the light atoms and their neighbours. The defect's other atoms may have modes of their own, which are given apart, and only where they were calculated and lie over 2% above the bands. The point group is that of the atoms within about 3 Å of the defect, to 0.05 Å. Modes that it makes degenerate are given as one, at their mean, since the cell's shape and its k-points can split them, and can lower the point group too. Wavenumbers are harmonic unless they're called anharmonic, and are for each element's commonest isotope. Whether a mode shows in infrared absorption or Raman scattering isn't calculated. A light atom's force constants and own wavenumbers are with every other atom held, along its three principal axes, and aren't lines of a spectrum. Its quartiles are those of the wavenumbers among which its kinetic energy along that axis is shared once all atoms move. Inside the host's bands these are rough, since they rest mostly on the perfect crystal's force constants, and are no sharp lines. A small v is a vacancy.", "structure_in_r²SCAN": {"shape": "One O lies between the sites, with 2 Si at 1.61 Å. Of the host's other atoms, these have drawn apart: Si–Si from 2.36 to 3.21 Å.", "point_group": "C2", "atoms_Å": {"O#1": "0.000 0.000 0.000", "Si#2": "-1.023 0.932 0.823", "Si#3": "0.830 -0.918 -1.030"}, "largest_force_left_eV/Å": 0.008}, "electrons_in_r²SCAN": {"net_spin_μB": 0, "least_gap_within_one_spin_at_the_k_point_eV": 1.12, "energies_of_other_net_spins_above_it_unrelaxed_with_64_sites_and_one_k_point_eV": {"2 μB": 1.33}}, "top_of_the_host's_phonon_bands_in_r²SCAN": "519 cm⁻¹, from the force constants of a perfect cell of 216 sites.", "local_modes": [{"r²SCAN_wavenumber_cm⁻¹": 1160, "degeneracy": 1, "lies": "123% above the host's phonon bands", "motion": "O#1 moves to and fro between Si#3 and Si#2, lengthening one distance as it shortens the other: an asymmetric stretch.", "shares_of_its_kinetic_energy": {"O#1": 0.81, "Si#2": 0.1, "Si#3": 0.1}, "moves_for_a_longest_of_1": {"O#1": "-0.58 0.57 0.58", "Si#2": "0.17 -0.15 -0.13", "Si#3": "0.14 -0.15 -0.17"}, "changes_of_bonds_with_those_moves": {"O#1–Si#3": 1.26, "O#1–Si#2": -1.26}, "direction_of_O#1's_move": "0° from a ⟨111⟩ direction", "isotopes_in_r²SCAN": [{"change": "¹⁸O in place of ¹⁶O at O#1", "wavenumber_cm⁻¹": 1107, "shift_cm⁻¹": -53.2}], "by_method_with_64_sites_and_one_k_point_cm⁻¹": {"r²SCAN": 1138, "HSE06": 1148, "PBEsol": 1068, "RPBE": 1074}, "methods'_range_as_%_of_their_mean": 7.2}, {"r²SCAN_wavenumber_cm⁻¹": 622, "degeneracy": 1, "lies": "20% above the host's phonon bands", "motion": "It's mostly a motion of other atoms, with under a tenth of its kinetic energy on O#1.", "shares_of_its_kinetic_energy": {"Si#2": 0.48, "Si#3": 0.48}, "moves_for_a_longest_of_1": {"O#1": "0.13 -0.01 0.14", "Si#2": "-0.64 0.58 0.50", "Si#3": "0.51 -0.57 -0.64"}, "changes_of_bonds_with_those_moves": {"O#1–Si#3": 1.01, "O#1–Si#2": 1.02}, "by_method_with_64_sites_and_one_k_point_cm⁻¹": {"r²SCAN": 628, "HSE06": 634, "PBEsol": 606, "RPBE": 603}, "methods'_range_as_%_of_their_mean": 5.2}], "light_atoms_in_r²SCAN": [{"atom": "O#1", "neighbours_Å": {"Si#3": 1.61, "Si#2": 1.61}, "angle_between_them_°": 170, "principal_axes": [{"axis": "-0.58 0.57 0.58", "force_constant_eV/Å²": 64.3, "own_wavenumber_cm⁻¹": 1046, "quartiles_cm⁻¹": [1160, 1160, 1160]}, {"axis": "0.69 -0.04 0.73", "force_constant_eV/Å²": 1.19, "own_wavenumber_cm⁻¹": 142, "quartiles_cm⁻¹": [30, 30, 170]}, {"axis": "-0.44 -0.82 0.37", "force_constant_eV/Å²": 0.85, "own_wavenumber_cm⁻¹": 120, "quartiles_cm⁻¹": [0, 0, 170]}]}], "bonds_by_method_with_64_sites_and_one_k_point_Å": {"mean from O#1 to Si#3 and Si#2": {"r²SCAN": 1.615, "HSE06": 1.612, "PBEsol": 1.635, "RPBE": 1.636}}, "host_crystal": {"primitive_cell_Å": ["0.0000 2.7221 -2.7221", "-2.7221 -2.7221 0.0000", "0.0000 2.7221 2.7221"], "supercell_matrices": {"216 sites": [[-3, -6, -3], [-3, 0, 3], [-3, 0, -3]], "64 sites": [[-2, -4, -2], [-2, 0, 2], [-2, 0, -2]]}}, "run_times": ["r²SCAN relaxation, force constants and local modes, in VASP, in the main cell (217 atoms): 4,545 s on 32 vCPUs (Intel Xeon).", "r²SCAN relaxation and displacements, in VASP, in the small cell (65 atoms): 428 s on 16 vCPUs (AMD EPYC).", "HSE06 relaxation and displacements, in VASP, in the small cell (65 atoms): 671 s on 16 vCPUs (AMD EPYC).", "PBEsol relaxation and displacements, in VASP, in the small cell (65 atoms): 99 s on 16 vCPUs (Intel Xeon).", "RPBE relaxation and displacements, in VASP, in the small cell (65 atoms): 154 s on 16 vCPUs (AMD EPYC).", "r²SCAN single point at another spin, in VASP, in the small cell (65 atoms): 97 s on 16 vCPUs (AMD EPYC)."]}